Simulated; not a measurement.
{"series": "N₂ molecules in amorphous In–Ga–Zn oxide (In:Ga:Zn = 5:1:3)", "what_changes": "the site", "about": "These values are gathered from the members' own records, and the series may have further members that aren't given here. A pair of members is compared in the methods that have both. The methods disagree on it if two put it in opposite orders, each by more than any stated margin, and it's otherwise too close to tell if one is within that margin. Signs are counted likewise. A percentage is null where the mean size is within the margin. Agreement between methods doesn't show that they're right.", "quantities": [{"quantity": "the barrier of the lowest hop found at charge 0 (N₂ moves to another place), in eV", "methods_and_checks": ["Plane-wave PAW DFT in our DFT code, in periodic amorphous cells of about 72 metal atoms that a learned potential quenched and r²SCAN relaxed. r²SCAN found the structures, and the hybrids are single points there. DD-PBE0 has 1/ε∞ of exact exchange, and HISS is a double range-separated hybrid. Each site is an O that was chosen beside its cell's widest void. \"HSE06, relaxed\" is no single point, but has each structure converged again in HSE06. At each charge DFT relaxed starting structures about the site. Where a first round of those gave a form of the wanted sort, with an even number of electrons, a learned potential proposed more. The lowest form of that sort was taken, which needn't be the lowest in the cell. Where hops were searched, it then settled, step by step, into any lower minimum that it reaches with its charge kept, either over less than 0.2 eV or, if that minimum is no hop away, by a way no higher than its lowest hop. The film wasn't annealed about it. Only whole, neutral N₂ was searched. The first starts lay within about 3.5 Å of the chosen O, and were followed wherever they relaxed to. No dispersion correction was added, which would lower a molecule's energy in the film. Its turning and rattling are treated as harmonic vibrations, which is crude in a wide void. A hop moves the defect by over 1.5 Å, or changes which anions are bonded to each other. It keeps its charge all the way, and in r²SCAN has a barrier back of at least 0.15 eV. Ways on which the charge leaves for a band weren't aimed at, and don't count. A hop may only cross the void that it's in, and leaving that can take several times as much, so the lowest doesn't show how mobile it is. It starts beside its cell's widest void, so the barriers to leaving that are probably higher than those between narrower places. A hop's barrier is r²SCAN's highest saddle over the start, with no zero-point energy or correction for images. Where it has several, those within 0.1 eV of that one were tested too, and some lower ones, as where its prefactor is large. Its rate adds the waiting time over any of them that lengthens the wait by a quarter or more in some method. An untested one may still be the slowest. A rate is along that one way, and counts no time in any minimum but the start. A hop's end may fall further. A single hop may be undone, so these aren't the activation energies of diffusion. A hop is a site's lowest of its sort in r²SCAN, even where the defect would sooner ionise. A site has no value where none of that sort was converged, and may have none where its search suggests a lower one, so those that have one needn't be typical. Nor has it one in a method in which the hop is shallow, with a filled level at its start or a counted saddle over the conduction edge or within 0.3 eV of it. Of a site's hops that end with the same sort of bonds among anions, only the lowest counts, and none does where a lower way was left unjoined. At 14 sites of seven such defects in two compositions, r²SCAN's search was repeated with about twice the starts and paths. Two, of F and Cl in an O's place, found lower starts and hadn't ended. Of the others' 14 lowest barriers, eight stayed within 0.05 eV, and six fell, by 3 to 23%, so a lower hop is often missed. Converged again in cells four times as large, in r²SCAN at the lower cutoff, 13 barriers moved by 0.06 eV (root mean square; 4% of their mean), and one of them by about 20%. Another, which moves 26 atoms, didn't converge there. At the same structures, 94 r²SCAN barriers, none of them O₂'s, differed in VASP by 0.05 eV (root mean square; 4% of their mean), and the oxide ion's by 9%. Against the RPA at the same structures, 131 barriers of F, Cl, N₂ and the oxide ion differed by 8% in r²SCAN, 4% in HSE06, 5% in DD-PBE0 and 14% in HISS (root mean squares, over their mean of 1.3 eV). These defects' prefactors weren't tested, and nor was the harmonic approximation. We know of no measured barrier or rate that is surely this defect's, so these values are unchecked."], "members": [{"member": "cell 1, site 89", "r²SCAN": 0.33, "HSE06": 0.28, "DD-PBE0": 0.28, "HISS": 0.24, "HSE06, relaxed": 0.27}, {"member": "cell 2, site 94", "r²SCAN": 0.95, "HSE06": 0.92, "DD-PBE0": 0.91, "HISS": 0.9}, {"member": "cell 3, site 89", "r²SCAN": 1.11, "HSE06": 1.08, "DD-PBE0": 1.08, "HISS": 1.02, "HSE06, relaxed": 1.09}, {"member": "cell 4, site 127", "r²SCAN": 1.85, "HSE06": 1.99, "DD-PBE0": 2.0, "HISS": 2.19, "HSE06, relaxed": 1.99}, {"member": "cell 5, site 77", "r²SCAN": 2.56, "HSE06": 2.56, "DD-PBE0": 2.56, "HISS": 2.52}, {"member": "cell 6, site 152", "r²SCAN": 1.56, "HSE06": 1.58, "DD-PBE0": 1.58, "HISS": 1.67, "HSE06, relaxed": 1.52}], "agreement": {"margin": 0.05, "all methods": {"on_each_member's_sign": {"agree": 6, "disagree": 0}, "on_each_pair's_order": {"agree": 15, "disagree": 0}}, "HSE06 against r²SCAN": {"on_each_member's_sign": {"agree": 6, "disagree": 0}, "on_each_pair's_order": {"agree": 15, "disagree": 0}, "mean_difference": 0.00833, "mean_absolute_difference_as_percent_of_the_mean_size": 3.2, "mean_absolute_difference_in_changes_between_members_as_percent_of_their_mean_size": 7.9}, "DD-PBE0 against r²SCAN": {"on_each_member's_sign": {"agree": 6, "disagree": 0}, "on_each_pair's_order": {"agree": 15, "disagree": 0}, "mean_difference": 0.00833, "mean_absolute_difference_as_percent_of_the_mean_size": 3.5, "mean_absolute_difference_in_changes_between_members_as_percent_of_their_mean_size": 8.5}, "HISS against r²SCAN": {"on_each_member's_sign": {"agree": 6, "disagree": 0}, "on_each_pair's_order": {"agree": 15, "disagree": 0}, "mean_difference": 0.03, "mean_absolute_difference_as_percent_of_the_mean_size": 8.6, "mean_absolute_difference_in_changes_between_members_as_percent_of_their_mean_size": 19.3}, "HSE06, relaxed against r²SCAN": {"on_each_member's_sign": {"agree": 4, "disagree": 0}, "on_each_pair's_order": {"agree": 6, "disagree": 0}, "mean_difference": 0.005, "mean_absolute_difference_as_percent_of_the_mean_size": 5.4, "mean_absolute_difference_in_changes_between_members_as_percent_of_their_mean_size": 12.4}}}, {"quantity": "the formation energy at charge 0, in eV", "methods_and_checks": ["Plane-wave PAW DFT in our DFT code, in periodic amorphous cells of about 72 metal atoms that a learned potential quenched and r²SCAN relaxed. r²SCAN found the structures, and the hybrids are single points there. DD-PBE0 has 1/ε∞ of exact exchange, and HISS is a double range-separated hybrid. Each site is an O that was chosen beside its cell's widest void. \"HSE06, relaxed\" is no single point, but has each structure converged again in HSE06. At each charge DFT relaxed starting structures about the site. Where a first round of those gave a form of the wanted sort, with an even number of electrons, a learned potential proposed more. The lowest form of that sort was taken, which needn't be the lowest in the cell. Where hops were searched, it then settled, step by step, into any lower minimum that it reaches with its charge kept, either over less than 0.2 eV or, if that minimum is no hop away, by a way no higher than its lowest hop. The film wasn't annealed about it. Only whole, neutral N₂ was searched. The first starts lay within about 3.5 Å of the chosen O, and were followed wherever they relaxed to. No dispersion correction was added, which would lower a molecule's energy in the film. Its turning and rattling are treated as harmonic vibrations, which is crude in a wide void. A formation energy counts from the free molecule at rest. A site that has no such form, as one that traps nothing, has no value. At 30 sites of ten such defects in three compositions, r²SCAN's search was repeated with up to twice the starts and other random shakes. Of their 55 forms, 51 kept their energy within 0.05 eV. The other four differed by 0.3 to 0.5 eV (20 to 35% of r²SCAN's mean gap), two each way, so a search can miss a lower form. In cells four times as large, relaxed again in r²SCAN at the lower cutoff and with no new search, 55 formation energies moved by 0.13 eV, and 39 levels by 0.12 (root mean squares; both about 9% of that gap). Those of charged added O, of two holes and of two trapped electrons moved by up to 0.5. At the same structures, 16 r²SCAN levels differed in VASP by 0.04 eV, and 47 formation energies by 0.08 (root mean squares; 3 and 6% of that gap). No energy or level of this defect in an amorphous film was compared with a measurement, so those and their trends with composition are unchecked."], "members": [{"member": "cell 1, site 89", "r²SCAN": 1.44, "HSE06": 1.89, "DD-PBE0": 1.87, "HISS": 1.77, "HSE06, relaxed": 1.9}, {"member": "cell 2, site 94", "r²SCAN": 1.42, "HSE06": 1.84, "DD-PBE0": 1.82, "HISS": 1.77}, {"member": "cell 3, site 89", "r²SCAN": 1.74, "HSE06": 2.16, "DD-PBE0": 2.14, "HISS": 2.04, "HSE06, relaxed": 2.16}, {"member": "cell 4, site 127", "r²SCAN": 0.7, "HSE06": 1.05, "DD-PBE0": 1.03, "HISS": 0.91, "HSE06, relaxed": 1.04}, {"member": "cell 5, site 77", "r²SCAN": 0.52, "HSE06": 0.9, "DD-PBE0": 0.88, "HISS": 0.76, "HSE06, relaxed": 0.88}, {"member": "cell 6, site 152", "r²SCAN": 1.34, "HSE06": 1.81, "DD-PBE0": 1.79, "HISS": 1.7, "HSE06, relaxed": 1.8}], "agreement": {"margin": 0.05, "all methods": {"on_each_member's_sign": {"agree": 6, "disagree": 0}, "on_each_pair's_order": {"agree": 13, "disagree": 0, "too_close_to_tell": 2}}, "HSE06 against r²SCAN": {"on_each_member's_sign": {"agree": 6, "disagree": 0}, "on_each_pair's_order": {"agree": 13, "disagree": 0, "too_close_to_tell": 2}, "mean_difference": 0.415, "mean_absolute_difference_as_percent_of_the_mean_size": 34.8, "mean_absolute_difference_in_changes_between_members_as_percent_of_their_mean_size": 9.6}, "DD-PBE0 against r²SCAN": {"on_each_member's_sign": {"agree": 6, "disagree": 0}, "on_each_pair's_order": {"agree": 13, "disagree": 0, "too_close_to_tell": 2}, "mean_difference": 0.395, "mean_absolute_difference_as_percent_of_the_mean_size": 33.1, "mean_absolute_difference_in_changes_between_members_as_percent_of_their_mean_size": 9.6}, "HISS against r²SCAN": {"on_each_member's_sign": {"agree": 6, "disagree": 0}, "on_each_pair's_order": {"agree": 14, "disagree": 0, "too_close_to_tell": 1}, "mean_difference": 0.298, "mean_absolute_difference_as_percent_of_the_mean_size": 25.0, "mean_absolute_difference_in_changes_between_members_as_percent_of_their_mean_size": 13.2}, "HSE06, relaxed against r²SCAN": {"on_each_member's_sign": {"agree": 5, "disagree": 0}, "on_each_pair's_order": {"agree": 10, "disagree": 0}, "mean_difference": 0.408, "mean_absolute_difference_as_percent_of_the_mean_size": 35.5, "mean_absolute_difference_in_changes_between_members_as_percent_of_their_mean_size": 10.7}}}]}